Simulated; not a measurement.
{"series": "Thermal ALD from Ti(N(CH3)2)3Cp and SiH3CH3", "what_changes": "the film or its face", "about": "These values are gathered from the members' own records, and the series may have further members that aren't given here. A pair of members is compared in the methods that have both. The methods disagree on it if two put it in opposite orders, each by more than any stated margin, and it's otherwise too close to tell if one is within that margin. Signs are counted likewise. A percentage is null where the mean size is within the margin. Agreement between methods doesn't show that they're right.", "quantities": [{"quantity": "the lowest temperature at which one dose of the precursor by itself leaves a C atom a nm² in broken ligands, in K", "methods_and_checks": ["Our own mean-field simulations of thermal ALD on one face of the film, every 25 °C from 50 to 650 °C, with rate constants from plane-wave DFT: rev-vdW-DF2's structures and vibrations, and each functional's single points. Doses are 10 Pa of the precursor for 2 s and 100 Pa of each co-reactant for 10 s. optB88-vdW is close kin to rev-vdW-DF2, and RPBE has no dispersion, which can give a molecule a false barrier to landing. The model has only the film's own surface and buries free carbon only where a quantity says so, so it can miss the decomposition that ends a real window. It assumes that by-products never return, so that an uphill cycle can run, that a dose of Si or B limits itself, and that just one layer of a compound film can react in a cycle, and mixes freely. It also assumes that H and a co-reactant's own species don't crowd the precursor's, though in DFT's layers they do. Many windows rest on that, so a note gives rev-vdW-DF2's value with shared crowding where it differs. Each cycle has its own list of steps, whose choice can change a carbon-bearing precursor's growth hundreds of times, and decide whether there is any. A full layer can jam, since a step's products need their whole size in it, which can give a false lack of growth. Growth can be very sensitive to those sizes: making one residue 7% smaller cut one cycle's a hundredfold, and giving fragments that differ only in H their own sizes, in place of one, moved some onsets by over 200 K, in several functionals alike. Growth counts as the film's where it's near its composition, the precursor doesn't go on depositing with its residues, and no one foreign solid stays favoured, with over one atom a nm² of its foreign elements on the face, through all the doses (in unlimited growth, the precursor's) of the last cycle, or of most of the last ones where they swing. One usually is after some dose, so a real film may be impure. Growth doesn't count as self-limited where a longer dose of the precursor, or of a co-reactant with Al or Zn, was found to raise the deposit steeply, to several layers. All four functionals put every checked deposition from a halide, a carbonyl or RuO4 too far uphill, by about half of its enthalpy's mean size, so a lack of growth, or etching, may be false even where they agree. This model missed our pass mark against published processes (70% of each outcome right, and temperatures within 50 K, better than guessing their median and 75% in order). So did an earlier version, whose cases guided its changes. It ran at its own doses, on flat faces, and is fitted to no case, but wasn't built blind to any. Growth counted, self-limited or not, at any temperature that the paper tried, unless one foreign solid stayed favoured. The figures are rev-vdW-DF2's. Its new cases are too few for a pass. Of 6 processes that grew the metal, it grew it in 3, but all of those are just old cases with one more dose. In 6 that grew an oxide or a nitride, it grew no metal, but nothing else either. For 7 precursors, its temperatures of decomposition were a mean 219 K from the published ones (42% of the absolute temperature; +162 K with its sign), or 120 K (23%; +40 K) if their carbon can become graphite, against 85 K for guessing their median. Many of the published ones are only upper bounds, and one is disputed. On the old cases, which are no test of the changes, it grew the metal in 19 of the 24 that did (RPBE in 4, and rev-vdW-DF2 in 2 if every adsorbate crowds every other), and wrongly in 3 of the 11 that didn't. It was off by 78 K (16%; +58 K) in 18 lowest reported temperatures of growth, against 47 K for guessing, and by 267 K (50%; +255 K) in 8 of decomposition, or 126 K (24%; +37 K) with graphite, against 86 K. Temperatures outside 50 to 650 °C count as those ends, and without graphite 9 of the 15 precursors didn't decompose below 650 °C. Most of the processes that grew the metal burn the ligands of Ru, Rh or Ir, and none confirms the model's growth from a chloride, or of a silicide or an aluminide. The model also missed our pass mark on published processes for Co, Cu, Ni, Pt, W and four nitrides, with no silicide or aluminide among them. They were listed beforehand, but the model was then changed after runs on closely related cycles, and a few weren't calculated. In rev-vdW-DF2 it grew the metal in 13 of 15 that did (7 if every adsorbate crowds every other, and 4 in RPBE), though two of those were only a Cu precursor's own decomposition. The count stayed at 13 until more of nitrogen's steps were added, which made it 14, but that came after these results had been seen, so the gain is no test. It grew the metal in just 2 of 12 more that had been set aside as poorer tests. It grew a conducting nitride in 2 of 10 that did, and only from 450 °C. Of 28 that gave an oxide, another nitride or nothing, it wrongly grew the conductor in 11 (4 with that crowding), and nothing in 14. With O₂ or O₃ as the only co-reactant, all 12 processes of Co, Cu, Ni and W really gave oxides, but it gave the metal in 7. It was off by a mean 122 K (23% of the absolute temperature; +89 K with its sign) in 11 lowest reported temperatures of growth, most of all on the nitrides, against 79 K for guessing their median. In 11 temperatures of decomposition, many only bounds and none on Cu or Ni, it was off by 264 K (51%; +264 K), or 135 K (26%; +84 K) with graphite, against 66 K. Those figures count as 650 °C the 2 that didn't grow below that, and the 7 that didn't decompose (1 with graphite)."], "members": [{"member": "C49-TiSi₂(021)", "note": "None up to 923 K in RPBE. Perhaps lower in rev-vdW-DF2, r²SCAN+rVV10 and optB88-vdW. With shared crowding, none. The precursor's carbon has no sink in the model's main runs, so any that stays shuts the face, and limits the growth by assumption. A lack of deposition by the precursor alone, or a window's upper end, is therefore no sign that it's stable. In the other limit, if its carbon can also become graphite with no barrier, which may be too easy, the precursor alone first goes on depositing at 575 °C in rev-vdW-DF2. Only bare C atoms and chains become graphite, so any other fragments can jam the face, and delay that by over 100 K.", "rev-vdW-DF2": 323.0, "r²SCAN+rVV10": 323.0, "optB88-vdW": 323.0}, {"member": "C54-TiSi₂(111)", "note": "None up to 923 K in RPBE. With shared crowding, 423 K. The precursor's carbon has no sink in the model's main runs, so any that stays shuts the face, and limits the growth by assumption. A lack of deposition by the precursor alone, or a window's upper end, is therefore no sign that it's stable. In the other limit, if its carbon can also become graphite with no barrier, which may be too easy, the precursor alone first goes on depositing at 575 °C in rev-vdW-DF2. Only bare C atoms and chains become graphite, so any other fragments can jam the face, and delay that by over 100 K.", "rev-vdW-DF2": 398.0, "r²SCAN+rVV10": 423.0, "optB88-vdW": 423.0}, {"member": "C54-TiSi₂(131)", "note": "None up to 923 K in RPBE. Perhaps lower in rev-vdW-DF2, r²SCAN+rVV10 and optB88-vdW. As the precursor lands, a ligand already lets go of much of its hold on the metal, so its binding includes that, and its first barriers aren't those of the whole molecule. Whether a search finds such a form is partly chance, and can make similar precursors' binding differ by over 2 eV. The precursor's carbon has no sink in the model's main runs, so any that stays shuts the face, and limits the growth by assumption. A lack of deposition by the precursor alone, or a window's upper end, is therefore no sign that it's stable. In the other limit, if its carbon can also become graphite with no barrier, which may be too easy, the precursor alone first goes on depositing at 400 °C in rev-vdW-DF2. Only bare C atoms and chains become graphite, so any other fragments can jam the face, and delay that by over 100 K.", "rev-vdW-DF2": 323.0, "r²SCAN+rVV10": 323.0, "optB88-vdW": 323.0}, {"member": "TiSi(210)", "note": "None up to 923 K in RPBE. Perhaps lower in rev-vdW-DF2, r²SCAN+rVV10 and optB88-vdW. The precursor's carbon has no sink in the model's main runs, so any that stays shuts the face, and limits the growth by assumption. A lack of deposition by the precursor alone, or a window's upper end, is therefore no sign that it's stable. In the other limit, if its carbon can also become graphite with no barrier, which may be too easy, the precursor alone first goes on depositing at 400 °C in rev-vdW-DF2. Only bare C atoms and chains become graphite, so any other fragments can jam the face, and delay that by over 100 K.", "rev-vdW-DF2": 323.0, "r²SCAN+rVV10": 323.0, "optB88-vdW": 323.0}], "agreement": {"margin": 25.0, "all methods": {"on_each_member's_sign": {"agree": 4, "disagree": 0}, "on_each_pair's_order": {"agree": 3, "disagree": 0, "too_close_to_tell": 3}}, "r²SCAN+rVV10 against rev-vdW-DF2": {"on_each_member's_sign": {"agree": 4, "disagree": 0}, "on_each_pair's_order": {"agree": 3, "disagree": 0, "too_close_to_tell": 3}, "mean_difference": 6.25, "mean_absolute_difference_as_percent_of_the_mean_size": 1.8, "mean_absolute_difference_in_changes_between_members_as_percent_of_their_mean_size": 33.3}, "optB88-vdW against rev-vdW-DF2": {"on_each_member's_sign": {"agree": 4, "disagree": 0}, "on_each_pair's_order": {"agree": 3, "disagree": 0, "too_close_to_tell": 3}, "mean_difference": 6.25, "mean_absolute_difference_as_percent_of_the_mean_size": 1.8, "mean_absolute_difference_in_changes_between_members_as_percent_of_their_mean_size": 33.3}}}, {"quantity": "the lowest temperature at which the precursor by itself goes on depositing if its carbon can also become graphite with no barrier, in K", "methods_and_checks": ["Our own mean-field simulations of thermal ALD on one face of the film, every 25 °C from 50 to 650 °C, with rate constants from plane-wave DFT: rev-vdW-DF2's structures and vibrations, and each functional's single points. Doses are 10 Pa of the precursor for 2 s and 100 Pa of each co-reactant for 10 s. optB88-vdW is close kin to rev-vdW-DF2, and RPBE has no dispersion, which can give a molecule a false barrier to landing. The model has only the film's own surface and buries free carbon only where a quantity says so, so it can miss the decomposition that ends a real window. It assumes that by-products never return, so that an uphill cycle can run, that a dose of Si or B limits itself, and that just one layer of a compound film can react in a cycle, and mixes freely. It also assumes that H and a co-reactant's own species don't crowd the precursor's, though in DFT's layers they do. Many windows rest on that, so a note gives rev-vdW-DF2's value with shared crowding where it differs. Each cycle has its own list of steps, whose choice can change a carbon-bearing precursor's growth hundreds of times, and decide whether there is any. A full layer can jam, since a step's products need their whole size in it, which can give a false lack of growth. Growth can be very sensitive to those sizes: making one residue 7% smaller cut one cycle's a hundredfold, and giving fragments that differ only in H their own sizes, in place of one, moved some onsets by over 200 K, in several functionals alike. Growth counts as the film's where it's near its composition, the precursor doesn't go on depositing with its residues, and no one foreign solid stays favoured, with over one atom a nm² of its foreign elements on the face, through all the doses (in unlimited growth, the precursor's) of the last cycle, or of most of the last ones where they swing. One usually is after some dose, so a real film may be impure. Growth doesn't count as self-limited where a longer dose of the precursor, or of a co-reactant with Al or Zn, was found to raise the deposit steeply, to several layers. All four functionals put every checked deposition from a halide, a carbonyl or RuO4 too far uphill, by about half of its enthalpy's mean size, so a lack of growth, or etching, may be false even where they agree. This model missed our pass mark against published processes (70% of each outcome right, and temperatures within 50 K, better than guessing their median and 75% in order). So did an earlier version, whose cases guided its changes. It ran at its own doses, on flat faces, and is fitted to no case, but wasn't built blind to any. Growth counted, self-limited or not, at any temperature that the paper tried, unless one foreign solid stayed favoured. The figures are rev-vdW-DF2's. Its new cases are too few for a pass. Of 6 processes that grew the metal, it grew it in 3, but all of those are just old cases with one more dose. In 6 that grew an oxide or a nitride, it grew no metal, but nothing else either. For 7 precursors, its temperatures of decomposition were a mean 219 K from the published ones (42% of the absolute temperature; +162 K with its sign), or 120 K (23%; +40 K) if their carbon can become graphite, against 85 K for guessing their median. Many of the published ones are only upper bounds, and one is disputed. On the old cases, which are no test of the changes, it grew the metal in 19 of the 24 that did (RPBE in 4, and rev-vdW-DF2 in 2 if every adsorbate crowds every other), and wrongly in 3 of the 11 that didn't. It was off by 78 K (16%; +58 K) in 18 lowest reported temperatures of growth, against 47 K for guessing, and by 267 K (50%; +255 K) in 8 of decomposition, or 126 K (24%; +37 K) with graphite, against 86 K. Temperatures outside 50 to 650 °C count as those ends, and without graphite 9 of the 15 precursors didn't decompose below 650 °C. Most of the processes that grew the metal burn the ligands of Ru, Rh or Ir, and none confirms the model's growth from a chloride, or of a silicide or an aluminide. The model also missed our pass mark on published processes for Co, Cu, Ni, Pt, W and four nitrides, with no silicide or aluminide among them. They were listed beforehand, but the model was then changed after runs on closely related cycles, and a few weren't calculated. In rev-vdW-DF2 it grew the metal in 13 of 15 that did (7 if every adsorbate crowds every other, and 4 in RPBE), though two of those were only a Cu precursor's own decomposition. The count stayed at 13 until more of nitrogen's steps were added, which made it 14, but that came after these results had been seen, so the gain is no test. It grew the metal in just 2 of 12 more that had been set aside as poorer tests. It grew a conducting nitride in 2 of 10 that did, and only from 450 °C. Of 28 that gave an oxide, another nitride or nothing, it wrongly grew the conductor in 11 (4 with that crowding), and nothing in 14. With O₂ or O₃ as the only co-reactant, all 12 processes of Co, Cu, Ni and W really gave oxides, but it gave the metal in 7. It was off by a mean 122 K (23% of the absolute temperature; +89 K with its sign) in 11 lowest reported temperatures of growth, most of all on the nitrides, against 79 K for guessing their median. In 11 temperatures of decomposition, many only bounds and none on Cu or Ni, it was off by 264 K (51%; +264 K), or 135 K (26%; +84 K) with graphite, against 66 K. Those figures count as 650 °C the 2 that didn't grow below that, and the 7 that didn't decompose (1 with graphite)."], "members": [{"member": "C49-TiSi₂(021)", "note": "No temperature can be given in RPBE. With shared crowding, none. The precursor's carbon has no sink in the model's main runs, so any that stays shuts the face, and limits the growth by assumption. A lack of deposition by the precursor alone, or a window's upper end, is therefore no sign that it's stable. In the other limit, if its carbon can also become graphite with no barrier, which may be too easy, the precursor alone first goes on depositing at 575 °C in rev-vdW-DF2. Only bare C atoms and chains become graphite, so any other fragments can jam the face, and delay that by over 100 K.", "rev-vdW-DF2": 848.0, "r²SCAN+rVV10": 923.0, "optB88-vdW": 848.0}, {"member": "C54-TiSi₂(111)", "note": "No temperature can be given in RPBE. With shared crowding, none. The precursor's carbon has no sink in the model's main runs, so any that stays shuts the face, and limits the growth by assumption. A lack of deposition by the precursor alone, or a window's upper end, is therefore no sign that it's stable. In the other limit, if its carbon can also become graphite with no barrier, which may be too easy, the precursor alone first goes on depositing at 575 °C in rev-vdW-DF2. Only bare C atoms and chains become graphite, so any other fragments can jam the face, and delay that by over 100 K.", "rev-vdW-DF2": 848.0, "r²SCAN+rVV10": 773.0, "optB88-vdW": 723.0}, {"member": "C54-TiSi₂(131)", "note": "No temperature can be given in RPBE. As the precursor lands, a ligand already lets go of much of its hold on the metal, so its binding includes that, and its first barriers aren't those of the whole molecule. Whether a search finds such a form is partly chance, and can make similar precursors' binding differ by over 2 eV. The precursor's carbon has no sink in the model's main runs, so any that stays shuts the face, and limits the growth by assumption. A lack of deposition by the precursor alone, or a window's upper end, is therefore no sign that it's stable. In the other limit, if its carbon can also become graphite with no barrier, which may be too easy, the precursor alone first goes on depositing at 400 °C in rev-vdW-DF2. Only bare C atoms and chains become graphite, so any other fragments can jam the face, and delay that by over 100 K.", "rev-vdW-DF2": 673.0, "r²SCAN+rVV10": 898.0, "optB88-vdW": 648.0}, {"member": "TiSi(210)", "note": "No temperature can be given in RPBE. With shared crowding, 648 K. The precursor's carbon has no sink in the model's main runs, so any that stays shuts the face, and limits the growth by assumption. A lack of deposition by the precursor alone, or a window's upper end, is therefore no sign that it's stable. In the other limit, if its carbon can also become graphite with no barrier, which may be too easy, the precursor alone first goes on depositing at 400 °C in rev-vdW-DF2. Only bare C atoms and chains become graphite, so any other fragments can jam the face, and delay that by over 100 K.", "rev-vdW-DF2": 673.0, "r²SCAN+rVV10": 873.0, "optB88-vdW": 548.0}], "agreement": {"margin": 25.0, "all methods": {"on_each_member's_sign": {"agree": 4, "disagree": 0}, "on_each_pair's_order": {"agree": 1, "disagree": 2, "too_close_to_tell": 3}}, "r²SCAN+rVV10 against rev-vdW-DF2": {"on_each_member's_sign": {"agree": 4, "disagree": 0}, "on_each_pair's_order": {"agree": 1, "disagree": 2, "too_close_to_tell": 3}, "mean_difference": 106.0, "mean_absolute_difference_as_percent_of_the_mean_size": 18.9, "mean_absolute_difference_in_changes_between_members_as_percent_of_their_mean_size": 146.4}, "optB88-vdW against rev-vdW-DF2": {"on_each_member's_sign": {"agree": 4, "disagree": 0}, "on_each_pair's_order": {"agree": 4, "disagree": 0, "too_close_to_tell": 2}, "mean_difference": -68.8, "mean_absolute_difference_as_percent_of_the_mean_size": 9.0, "mean_absolute_difference_in_changes_between_members_as_percent_of_their_mean_size": 67.9}}}, {"quantity": "the width of the film's window of self-limited growth up to 400 °C, in K (25 for each temperature in it)", "methods_and_checks": ["Our own mean-field simulations of thermal ALD on one face of the film, every 25 °C from 50 to 650 °C, with rate constants from plane-wave DFT: rev-vdW-DF2's structures and vibrations, and each functional's single points. Doses are 10 Pa of the precursor for 2 s and 100 Pa of each co-reactant for 10 s. optB88-vdW is close kin to rev-vdW-DF2, and RPBE has no dispersion, which can give a molecule a false barrier to landing. The model has only the film's own surface and buries free carbon only where a quantity says so, so it can miss the decomposition that ends a real window. It assumes that by-products never return, so that an uphill cycle can run, that a dose of Si or B limits itself, and that just one layer of a compound film can react in a cycle, and mixes freely. It also assumes that H and a co-reactant's own species don't crowd the precursor's, though in DFT's layers they do. Many windows rest on that, so a note gives rev-vdW-DF2's value with shared crowding where it differs. Each cycle has its own list of steps, whose choice can change a carbon-bearing precursor's growth hundreds of times, and decide whether there is any. A full layer can jam, since a step's products need their whole size in it, which can give a false lack of growth. Growth can be very sensitive to those sizes: making one residue 7% smaller cut one cycle's a hundredfold, and giving fragments that differ only in H their own sizes, in place of one, moved some onsets by over 200 K, in several functionals alike. Growth counts as the film's where it's near its composition, the precursor doesn't go on depositing with its residues, and no one foreign solid stays favoured, with over one atom a nm² of its foreign elements on the face, through all the doses (in unlimited growth, the precursor's) of the last cycle, or of most of the last ones where they swing. One usually is after some dose, so a real film may be impure. Growth doesn't count as self-limited where a longer dose of the precursor, or of a co-reactant with Al or Zn, was found to raise the deposit steeply, to several layers. All four functionals put every checked deposition from a halide, a carbonyl or RuO4 too far uphill, by about half of its enthalpy's mean size, so a lack of growth, or etching, may be false even where they agree. This model missed our pass mark against published processes (70% of each outcome right, and temperatures within 50 K, better than guessing their median and 75% in order). So did an earlier version, whose cases guided its changes. It ran at its own doses, on flat faces, and is fitted to no case, but wasn't built blind to any. Growth counted, self-limited or not, at any temperature that the paper tried, unless one foreign solid stayed favoured. The figures are rev-vdW-DF2's. Its new cases are too few for a pass. Of 6 processes that grew the metal, it grew it in 3, but all of those are just old cases with one more dose. In 6 that grew an oxide or a nitride, it grew no metal, but nothing else either. For 7 precursors, its temperatures of decomposition were a mean 219 K from the published ones (42% of the absolute temperature; +162 K with its sign), or 120 K (23%; +40 K) if their carbon can become graphite, against 85 K for guessing their median. Many of the published ones are only upper bounds, and one is disputed. On the old cases, which are no test of the changes, it grew the metal in 19 of the 24 that did (RPBE in 4, and rev-vdW-DF2 in 2 if every adsorbate crowds every other), and wrongly in 3 of the 11 that didn't. It was off by 78 K (16%; +58 K) in 18 lowest reported temperatures of growth, against 47 K for guessing, and by 267 K (50%; +255 K) in 8 of decomposition, or 126 K (24%; +37 K) with graphite, against 86 K. Temperatures outside 50 to 650 °C count as those ends, and without graphite 9 of the 15 precursors didn't decompose below 650 °C. Most of the processes that grew the metal burn the ligands of Ru, Rh or Ir, and none confirms the model's growth from a chloride, or of a silicide or an aluminide. The model also missed our pass mark on published processes for Co, Cu, Ni, Pt, W and four nitrides, with no silicide or aluminide among them. They were listed beforehand, but the model was then changed after runs on closely related cycles, and a few weren't calculated. In rev-vdW-DF2 it grew the metal in 13 of 15 that did (7 if every adsorbate crowds every other, and 4 in RPBE), though two of those were only a Cu precursor's own decomposition. The count stayed at 13 until more of nitrogen's steps were added, which made it 14, but that came after these results had been seen, so the gain is no test. It grew the metal in just 2 of 12 more that had been set aside as poorer tests. It grew a conducting nitride in 2 of 10 that did, and only from 450 °C. Of 28 that gave an oxide, another nitride or nothing, it wrongly grew the conductor in 11 (4 with that crowding), and nothing in 14. With O₂ or O₃ as the only co-reactant, all 12 processes of Co, Cu, Ni and W really gave oxides, but it gave the metal in 7. It was off by a mean 122 K (23% of the absolute temperature; +89 K with its sign) in 11 lowest reported temperatures of growth, most of all on the nitrides, against 79 K for guessing their median. In 11 temperatures of decomposition, many only bounds and none on Cu or Ni, it was off by 264 K (51%; +264 K), or 135 K (26%; +84 K) with graphite, against 66 K. Those figures count as 650 °C the 2 that didn't grow below that, and the 7 that didn't decompose (1 with graphite)."], "members": [{"member": "C49-TiSi₂(021)", "note": "The precursor's carbon has no sink in the model's main runs, so any that stays shuts the face, and limits the growth by assumption. A lack of deposition by the precursor alone, or a window's upper end, is therefore no sign that it's stable. In the other limit, if its carbon can also become graphite with no barrier, which may be too easy, the precursor alone first goes on depositing at 575 °C in rev-vdW-DF2. Only bare C atoms and chains become graphite, so any other fragments can jam the face, and delay that by over 100 K.", "rev-vdW-DF2": 0.0, "r²SCAN+rVV10": 0.0, "optB88-vdW": 0.0, "RPBE": 0.0}, {"member": "C54-TiSi₂(111)", "note": "The precursor's carbon has no sink in the model's main runs, so any that stays shuts the face, and limits the growth by assumption. A lack of deposition by the precursor alone, or a window's upper end, is therefore no sign that it's stable. In the other limit, if its carbon can also become graphite with no barrier, which may be too easy, the precursor alone first goes on depositing at 575 °C in rev-vdW-DF2. Only bare C atoms and chains become graphite, so any other fragments can jam the face, and delay that by over 100 K. Near or below the simulated amounts of Si*, DFT's layers rebuild the face or react, so their saturation is unsure, and a real face may go on reacting.", "rev-vdW-DF2": 0.0, "r²SCAN+rVV10": 0.0, "optB88-vdW": 0.0, "RPBE": 0.0}, {"member": "C54-TiSi₂(131)", "note": "As the precursor lands, a ligand already lets go of much of its hold on the metal, so its binding includes that, and its first barriers aren't those of the whole molecule. Whether a search finds such a form is partly chance, and can make similar precursors' binding differ by over 2 eV. The precursor's carbon has no sink in the model's main runs, so any that stays shuts the face, and limits the growth by assumption. A lack of deposition by the precursor alone, or a window's upper end, is therefore no sign that it's stable. In the other limit, if its carbon can also become graphite with no barrier, which may be too easy, the precursor alone first goes on depositing at 400 °C in rev-vdW-DF2. Only bare C atoms and chains become graphite, so any other fragments can jam the face, and delay that by over 100 K. Near or below the simulated amounts of Si*, DFT's layers rebuild the face or react, so their saturation is unsure, and a real face may go on reacting.", "rev-vdW-DF2": 0.0, "r²SCAN+rVV10": 0.0, "optB88-vdW": 0.0, "RPBE": 0.0}, {"member": "TiSi(210)", "note": "The precursor's carbon has no sink in the model's main runs, so any that stays shuts the face, and limits the growth by assumption. A lack of deposition by the precursor alone, or a window's upper end, is therefore no sign that it's stable. In the other limit, if its carbon can also become graphite with no barrier, which may be too easy, the precursor alone first goes on depositing at 400 °C in rev-vdW-DF2. Only bare C atoms and chains become graphite, so any other fragments can jam the face, and delay that by over 100 K.", "rev-vdW-DF2": 0.0, "r²SCAN+rVV10": 0.0, "optB88-vdW": 0.0, "RPBE": 0.0}], "agreement": {"margin": 25.0, "all methods but RPBE": {"on_each_member's_sign": {"agree": 0, "disagree": 0, "too_close_to_tell": 4}, "on_each_pair's_order": {"agree": 0, "disagree": 0, "too_close_to_tell": 6}}, "all methods": {"on_each_member's_sign": {"agree": 0, "disagree": 0, "too_close_to_tell": 4}, "on_each_pair's_order": {"agree": 0, "disagree": 0, "too_close_to_tell": 6}}, "r²SCAN+rVV10 against rev-vdW-DF2": {"on_each_member's_sign": {"agree": 0, "disagree": 0, "too_close_to_tell": 4}, "on_each_pair's_order": {"agree": 0, "disagree": 0, "too_close_to_tell": 6}, "mean_difference": 0.0, "mean_absolute_difference_as_percent_of_the_mean_size": null, "mean_absolute_difference_in_changes_between_members_as_percent_of_their_mean_size": null}, "optB88-vdW against rev-vdW-DF2": {"on_each_member's_sign": {"agree": 0, "disagree": 0, "too_close_to_tell": 4}, "on_each_pair's_order": {"agree": 0, "disagree": 0, "too_close_to_tell": 6}, "mean_difference": 0.0, "mean_absolute_difference_as_percent_of_the_mean_size": null, "mean_absolute_difference_in_changes_between_members_as_percent_of_their_mean_size": null}, "RPBE against rev-vdW-DF2": {"on_each_member's_sign": {"agree": 0, "disagree": 0, "too_close_to_tell": 4}, "on_each_pair's_order": {"agree": 0, "disagree": 0, "too_close_to_tell": 6}, "mean_difference": 0.0, "mean_absolute_difference_as_percent_of_the_mean_size": null, "mean_absolute_difference_in_changes_between_members_as_percent_of_their_mean_size": null}}}]}